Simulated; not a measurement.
{"series": "Adsorption of H2S and the thiols, RSH, on W(110), with half a layer of O in threefold hollows (2×1)", "what_changes": "the group R", "about": "These values are gathered from the members' own records, and the series may have further members that aren't given here. A pair of members is compared in the methods that have both. The methods disagree on it if two put it in opposite orders, each by more than any stated margin, and it's otherwise too close to tell if one is within that margin. Signs are counted likewise. A percentage is null where the mean size is within the margin. Agreement between methods doesn't show that they're right.", "quantities": [{"quantity": "adsorption energy, in eV", "methods_and_checks": ["Plane-wave PAW DFT, with one adsorbate in a periodic slab's cell. A learned potential proposed the poses, r²SCAN+rVV10 relaxed the best, and the other functionals took its lowest structure, which they relaxed again on metals and left as it was elsewhere, so another form may be lower in them. Each value is for the lowest structure found in which the adsorbate stays whole, counted from the clean slab and the free adsorbate, and is negative for binding. A member that reacted in every start, or in effect in its lowest structure, is missing. Reactions weren't searched for and no barrier was calculated, so a member with no remark on a lower product may be only metastable too. Members can also differ in their cell, as each one's coverage shows, and unlike surfaces in their slab's thickness and in how fully they're ended."], "members": [{"member": "H2S", "note": "0.9 per nm²; S bonded to the surface's W at 2.57 Å; the search also met a lower product of a reaction, at -2.11 eV in r²SCAN+rVV10; its class is unchecked against measurements", "r²SCAN+rVV10": -0.76, "rev-vdW-DF2": -0.71, "vdW-DF2": -0.41, "RPBE": -0.13}, {"member": "MeSH", "note": "0.9 per nm²; S bonded to the surface's W at 2.45 Å; the search also met a lower product of a reaction, at -2.48 eV in r²SCAN+rVV10; its class is unchecked against measurements", "r²SCAN+rVV10": -1.16, "rev-vdW-DF2": -1.01, "vdW-DF2": -0.71, "RPBE": -0.21}, {"member": "EtSH", "note": "0.9 per nm²; S bonded to the surface's W at 2.43 Å; the search also met a lower product of a reaction, at -2.60 eV in r²SCAN+rVV10; its class is unchecked against measurements", "r²SCAN+rVV10": -1.26, "rev-vdW-DF2": -1.1, "vdW-DF2": -0.64}, {"member": "BuSH", "note": "0.9 per nm²; S bonded to the surface's W at 2.44 Å; the search also met a lower product of a reaction, at -2.71 eV in r²SCAN+rVV10; its class is unchecked against measurements", "r²SCAN+rVV10": -1.42, "rev-vdW-DF2": -1.24, "vdW-DF2": -0.8}, {"member": "HexSH", "note": "0.9 per nm²; S bonded to the surface's W at 2.42 Å; the search also met a lower product of a reaction, at -2.98 eV in r²SCAN+rVV10; its class is unchecked against measurements", "r²SCAN+rVV10": -1.65, "rev-vdW-DF2": -1.42, "vdW-DF2": -0.95}, {"member": "PhSH", "note": "0.9 per nm²; S bonded to the surface's W at 2.62 Å; its class is unchecked against measurements", "r²SCAN+rVV10": -1.33, "rev-vdW-DF2": -1.18, "vdW-DF2": -0.86}], "agreement": {"margin": 0.05, "all methods": {"on_each_member's_sign": {"agree": 6, "disagree": 0}, "on_each_pair's_order": {"agree": 13, "disagree": 2}}, "rev-vdW-DF2 against r²SCAN+rVV10": {"on_each_member's_sign": {"agree": 6, "disagree": 0}, "on_each_pair's_order": {"agree": 15, "disagree": 0}, "mean_difference": 0.153, "mean_absolute_difference_as_percent_of_the_mean_size": 12.1, "mean_absolute_difference_in_changes_between_members_as_percent_of_their_mean_size": 18.9}, "vdW-DF2 against r²SCAN+rVV10": {"on_each_member's_sign": {"agree": 6, "disagree": 0}, "on_each_pair's_order": {"agree": 13, "disagree": 2}, "mean_difference": 0.535, "mean_absolute_difference_as_percent_of_the_mean_size": 42.3, "mean_absolute_difference_in_changes_between_members_as_percent_of_their_mean_size": 45.5}, "RPBE against r²SCAN+rVV10": {"on_each_member's_sign": {"agree": 2, "disagree": 0}, "on_each_pair's_order": {"agree": 1, "disagree": 0}, "mean_difference": 0.79, "mean_absolute_difference_as_percent_of_the_mean_size": 82.3, "mean_absolute_difference_in_changes_between_members_as_percent_of_their_mean_size": 80.0}}}]}